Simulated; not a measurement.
{"property": "how strain changes a point defect's energies", "host": "polar orthorhombic HfO2", "formula": "HfO2", "defect": "C on a site of O paired with F on a site of O", "symbol": "C_O–F_O", "method": "Plane-wave PAW DFT, in a supercell of 144 sites with one k-point away from Γ, Gaussian smearing of 0.01 eV and no symmetry, at 0 K and without vibrations, dispersion or spin–orbit coupling. Each charge starts from its own lowest site, structure and spin, which a search of many sites, rebonded shapes and random moves had found in r²SCAN and HSE06, without strain and with an older build. HSE06 relaxed the atoms to 0.005 eV/Å without strain, and to 0.01 at each strain of the series. DD-r²SCAN and r²SCAN each moved the atoms again, without strain. Each method has its own lattice and elastic constants, and its cutoff's middle is 510 eV in HSE06, 570 eV in DD-r²SCAN and 570 eV in r²SCAN. DD-r²SCAN is a dielectric-dependent global hybrid on r²SCAN, whose 21.2% of exact exchange is the inverse of r²SCAN's optical permittivity. Each relaxed cell was searched for lower electronic states. A strained one starts from the unstrained structure and magnetic order, so another form may come lower under strain. Dipoles come from the stress less the perfect supercell's, averaged over the defect's own symmetry. Charged formation energies have Kumagai and Oba's correction, with r²SCAN's static permittivity and its slope in the strain. Their dipoles take the band edge's own slope, in place of the program's estimated offset.", "known_error": "Against measurements, and as a share of their mean size, HSE06 missed the volumes of 12 dopants in Si, Ge, GaAs and diamond by 20% on average, the pressure shifts of 16 levels in Si, Ge, GaAs and InP by 19%, and the traceless dipoles of 6 defects in Si and diamond by 26%, with every clear sign right. Most of those levels' shifts are largely the band's own. No other host was checked, and so no oxide or nitride.", "definitions": "Strain and stress are positive in tension. The conventional cell's a lies along x and its b in the plane of x and y, and tensors are listed as xx, yy, zz, yz, xz and xy. The elastic dipole is minus the formation energy's slope in the strain, with the atoms' chemical potentials fixed. The relaxation volume is that energy's slope in the pressure, where 1 Å³ is 6.24 meV/GPa. It's the crystal's change of volume at a fixed number of sites. An atom's listed neighbours are only its nearest, and may leave out bonds that are over about a tenth longer. A charged defect's values depend on where its electrons go, and have the Fermi level tied to the valence band's top unless they name the conduction band. Where a strain splits either edge, dipoles and slopes take its mean, while the series takes the highest valence state and the lowest conduction one. Under biaxial strain the crystal is a film on the named plane with a free face, and under uniaxial stress a bar along the named direction with free sides, both by linear elasticity. The values hold only for the printed form and its copies under the host's symmetry. Any form on an unlike site or along an unlike bond wasn't strained, though it can lie close in energy and have slopes of the other sign.", "notes": ["By the search it can also take the charge +2, +4, +5 and +7, at which it wasn't strained.", "In HSE06 the charge -3 has a carrier that is only weakly bound, and spreads over many atoms. Its dipole's shape and axis may follow the supercell and its k-point, so those, its slopes and its series away from pure pressure are unreliable in every method."], "host_crystal": {"space_group": "Pca2_1", "a_b_c_Å": {"HSE06": [5.245, 5.034, 5.061], "DD-r²SCAN": [5.226, 5.017, 5.043], "r²SCAN": [5.246, 5.03, 5.059]}, "volume_per_atom_Å3": {"HSE06": 11.14, "DD-r²SCAN": 11.02, "r²SCAN": 11.12}, "bulk_modulus_GPa": {"HSE06": 222, "DD-r²SCAN": 235, "r²SCAN": 223}, "elastic_constants_in_HSE06_GPa": {"C11": 384, "C12": 146, "C13": 108, "C22": 425, "C23": 134, "C33": 416, "C44": 100, "C55": 93, "C66": 137}, "band_gap_eV": {"HSE06": 6.09, "DD-r²SCAN": 6.9, "r²SCAN": 4.94}, "gap_under_pressure_meV_per_GPa": {"HSE06": 8.8, "DD-r²SCAN": 11.3, "r²SCAN": 11.1}, "dipole_to_add_per_unit_charge_for_the_conduction_band_in_HSE06_eV": [-0.1, 2.9, 3.4, 0.0, 0.0, 0.0]}, "states": [{"charge": 1, "net_spin_μB": 0, "structure_in_HSE06": {"point_group_within_0.1_Å": "1", "in_words": "One C has 1 O at 1.58 Å and 3 Hf at 2.14 to 2.26 Å, and lies 0.53 Å from a site of O, which in the perfect crystal has 3 neighbours at a mean 2.10 Å. One F has 2 Hf at 2.13 to 2.21 Å, 1 Hf at 2.43 Å and 1 O at 2.52 Å, and lies 0.19 Å from a site of O, which in the perfect crystal has 3 neighbours at a mean 2.10 Å. The host's other largest moves are O by 0.62 Å and Hf by 0.33 Å.", "nearest_atoms_Å": ["F -0.41 0.15 1.39", "C 0.40 -0.15 -1.39", "O -1.15 -0.49 -1.37", "Hf -1.27 -1.71 1.98", "Hf -0.88 1.40 -0.63", "Hf 1.72 -1.66 -0.59", "Hf 1.49 1.12 1.98", "Hf 1.30 1.02 -3.10", "O 0.39 2.42 0.68"]}, "Bader_charges_and_volumes_in_HSE06": "C -1.13 e and 13.2 Å³; F -0.83 e and 11.0 Å³; the perfect host's Hf +2.78 e and 9.7 Å³; the perfect host's O -1.39 e and 11.9 Å³", "elastic_dipole_eV": {"HSE06": [4.1, 13.3, 13.4, -2.5, -0.9, -0.2], "DD-r²SCAN": [3.4, 13.2, 13.6, -2.5, -0.8, -0.9], "r²SCAN": [3.6, 13.0, 13.1, -2.4, -0.8, -0.8]}, "relaxation_volume_Å3": {"HSE06": 7.2, "DD-r²SCAN": 6.8, "r²SCAN": 6.9}, "relaxation_volume_with_the_Fermi_level_at_the_conduction_band_Å3": {"HSE06": 8.6, "DD-r²SCAN": 8.6, "r²SCAN": 8.7}, "slopes_of_the_formation_energy": {"meV_per_%_of_biaxial_strain": {"(0 0 1)": {"HSE06": -96, "DD-r²SCAN": -85, "r²SCAN": -87}}, "meV_per_%_of_strain_under_uniaxial_stress": {"[1 0 0]": {"HSE06": 20, "DD-r²SCAN": 30, "r²SCAN": 26}}}}, {"charge": -1, "net_spin_μB": 0, "structure_in_HSE06": {"point_group_within_0.1_Å": "1", "in_words": "One C has 4 Hf at 2.10 to 2.15 Å, and lies on a site of O, which in the perfect crystal has 4 neighbours at a mean 2.18 Å. One F has 1 Hf at 2.06 Å and 2 Hf at 2.33 to 2.35 Å, and lies 0.17 Å from a site of O, which in the perfect crystal has 3 neighbours at a mean 2.10 Å.", "nearest_atoms_Å": ["F 0.35 1.23 0.27", "C -0.34 -1.22 -0.26", "Hf 1.27 2.90 1.05", "Hf -1.50 -0.03 1.02", "Hf -1.73 -2.23 -1.47", "Hf 0.82 -0.07 -1.60", "Hf 1.14 -2.21 0.95"]}, "Bader_charges_and_volumes_in_HSE06": "C -1.96 e and 14.2 Å³; F -0.83 e and 11.1 Å³", "elastic_dipole_eV": {"HSE06": [5.8, 12.3, 12.7, 0.9, -1.1, 4.4], "DD-r²SCAN": [6.5, 13.0, 13.4, 0.8, -1.0, 4.5], "r²SCAN": [5.8, 12.2, 12.7, 0.8, -1.0, 4.3]}, "relaxation_volume_Å3": {"HSE06": 7.3, "DD-r²SCAN": 7.4, "r²SCAN": 7.3}, "relaxation_volume_with_the_Fermi_level_at_the_conduction_band_Å3": {"HSE06": 5.9, "DD-r²SCAN": 5.6, "r²SCAN": 5.5}, "slopes_of_the_formation_energy": {"meV_per_%_of_biaxial_strain": {"(0 0 1)": {"HSE06": -108, "DD-r²SCAN": -114, "r²SCAN": -104}}, "meV_per_%_of_strain_under_uniaxial_stress": {"[1 0 0]": {"HSE06": -1, "DD-r²SCAN": -1, "r²SCAN": 0}}}}, {"charge": -3, "net_spin_μB": 0, "structure_in_HSE06": {"point_group_within_0.1_Å": "1", "in_words": "One C has 4 Hf at 2.10 to 2.15 Å, and lies on a site of O, which in the perfect crystal has 4 neighbours at a mean 2.18 Å. One F has 1 Hf at 2.10 Å and 2 Hf at 2.36 Å, and lies 0.22 Å from a site of O, which in the perfect crystal has 3 neighbours at a mean 2.10 Å. The host's other largest moves are O by 0.66 Å.", "nearest_atoms_Å": ["F 0.34 1.24 0.28", "C -0.34 -1.24 -0.27", "Hf -1.49 -0.05 1.02", "Hf 1.25 2.98 1.04", "Hf -1.71 -2.26 -1.49", "Hf 0.82 -0.08 -1.61", "Hf 1.14 -2.23 0.93", "O 0.06 6.41 -0.21"]}, "Bader_charges_and_volumes_in_HSE06": "C -1.97 e and 14.2 Å³; F -0.84 e and 11.3 Å³", "elastic_dipole_eV": {"HSE06": [7.7, 19.8, 26.0, 4.5, -1.9, 4.9], "DD-r²SCAN": [8.5, 20.7, 27.4, 4.9, -2.2, 4.8], "r²SCAN": [7.8, 19.9, 26.2, 4.3, -2.0, 4.8]}, "relaxation_volume_Å3": {"HSE06": 12.6, "DD-r²SCAN": 12.8, "r²SCAN": 12.8}, "relaxation_volume_with_the_Fermi_level_at_the_conduction_band_Å3": {"HSE06": 8.4, "DD-r²SCAN": 7.4, "r²SCAN": 7.5}, "slopes_of_the_formation_energy": {"meV_per_%_of_biaxial_strain": {"(0 0 1)": {"HSE06": -124, "DD-r²SCAN": -128, "r²SCAN": -120}}, "meV_per_%_of_strain_under_uniaxial_stress": {"[1 0 0]": {"HSE06": 24, "DD-r²SCAN": 26, "r²SCAN": 28}}}}], "levels": [{"transition": "(+1/-1)", "notes": ["These charges' lowest forms are different centres, on unlike sites, along unlike axes or with their parts exchanged. So this level and its shifts hold only if the defect can move from one to the other."], "above_the_valence_band_eV": {"HSE06": 2.92, "DD-r²SCAN": 3.3, "r²SCAN": 2.08}, "growth_of_its_distance_from_the_valence_band_meV_per_GPa": {"HSE06": 0, "DD-r²SCAN": 2, "r²SCAN": 1}, "growth_of_its_distance_from_the_conduction_band_meV_per_GPa": {"HSE06": 8, "DD-r²SCAN": 9, "r²SCAN": 10}}, {"transition": "(-1/-3)", "above_the_valence_band_eV": {"HSE06": 5.73, "DD-r²SCAN": 6.24, "r²SCAN": 4.91}, "growth_of_its_distance_from_the_valence_band_meV_per_GPa": {"HSE06": 17, "DD-r²SCAN": 17, "r²SCAN": 17}, "growth_of_its_distance_from_the_conduction_band_meV_per_GPa": {"HSE06": -8, "DD-r²SCAN": -6, "r²SCAN": -6}}], "agreement_of_the_methods": "Each of the defect's volumes and slopes has 3 methods. Of the 14 that aren't close to zero, they agree on every sign, and their range is a median 8% of the largest size. They agree on the order of the charges' volumes.", "series_in_HSE06": {"hydrostatic_pressure": {"volume_change_%": [-1.5, 0.0, 1.5], "pressure_GPa": [3.48, 0.0, -3.15], "band_gap_eV": [6.121, 6.085, 6.062], "charge_+1": {"change_in_formation_energy_meV": [144, 0, -153], "the_same_at_the_conduction_band_meV": [180, 0, -176], "mean_distance_from_C_to_its_1_nearest_O_Å": [1.588, 1.582, 1.576], "mean_distance_from_F_to_its_2_nearest_Hf_Å": [2.162, 2.172, 2.183]}, "charge_-1": {"change_in_formation_energy_meV": [156, 0, -146], "mean_distance_from_C_to_its_4_nearest_Hf_Å": [2.106, 2.116, 2.126], "mean_distance_from_F_to_its_1_nearest_Hf_Å": [2.058, 2.064, 2.07]}, "charge_-3": {"change_in_formation_energy_meV": [260, 0, -246], "mean_distance_from_C_to_its_4_nearest_Hf_Å": [2.106, 2.116, 2.126], "mean_distance_from_F_to_its_1_nearest_Hf_Å": [2.096, 2.102, 2.107]}, "(+1/-1)_between_different_centres_above_the_valence_band_eV": [2.928, 2.922, 2.926], "(-1/-3)_above_the_valence_band_eV": [5.784, 5.732, 5.682]}, "biaxial_strain_on_(0 0 1)": {"strain_%": [-2.0, -1.0, 0.0, 1.0, 2.0], "stress_GPa": [-10.51, -5.04, 0.0, 4.52, 8.34], "volume_change_per_unit_strain": 1.42, "band_gap_eV": [6.093, 6.098, 6.085, 6.081, 6.102], "rise_of_the_valence_top_beyond_its_mean_slope_meV": [17, -2, 0, -3, -18], "charge_+1": {"change_in_formation_energy_meV": [171, 85, 0, -105, -228], "the_same_at_the_conduction_band_meV": [179, 98, 0, -109, -211], "mean_distance_from_C_to_its_1_nearest_O_Å": [1.593, 1.589, 1.582, 1.574, 1.566], "mean_distance_from_F_to_its_2_nearest_Hf_Å": [2.136, 2.154, 2.172, 2.192, 2.211]}, "charge_-1": {"change_in_formation_energy_meV": [202, 111, 0, -104, -194], "mean_distance_from_C_to_its_4_nearest_Hf_Å": [2.098, 2.107, 2.116, 2.125, 2.135], "mean_distance_from_F_to_its_1_nearest_Hf_Å": [2.046, 2.056, 2.064, 2.072, 2.077]}, "charge_-3": {"change_in_formation_energy_meV": [118, 105, 0, -119, -236], "mean_distance_from_C_to_its_4_nearest_Hf_Å": [2.098, 2.107, 2.116, 2.125, 2.134], "mean_distance_from_F_to_its_1_nearest_Hf_Å": [2.074, 2.089, 2.102, 2.111, 2.121]}, "(+1/-1)_between_different_centres_above_the_valence_band_eV": [2.937, 2.935, 2.922, 2.922, 2.939], "(-1/-3)_above_the_valence_band_eV": [5.69, 5.729, 5.732, 5.725, 5.711]}, "uniaxial_stress_along_[1 0 0]": {"strain_%": [-1.0, 0.0, 1.0], "stress_GPa": [-3.36, 0.0, 3.11], "volume_change_per_unit_strain": 0.54, "band_gap_eV": [6.071, 6.085, 6.102], "charge_+1": {"change_in_formation_energy_meV": [-25, 0, 15], "the_same_at_the_conduction_band_meV": [-39, 0, 31], "mean_distance_from_C_to_its_1_nearest_O_Å": [1.584, 1.582, 1.578], "mean_distance_from_F_to_its_2_nearest_Hf_Å": [2.168, 2.172, 2.178]}, "charge_-1": {"change_in_formation_energy_meV": [3, 0, 1], "mean_distance_from_C_to_its_4_nearest_Hf_Å": [2.111, 2.116, 2.121], "mean_distance_from_F_to_its_1_nearest_Hf_Å": [2.066, 2.064, 2.062]}, "charge_-3": {"change_in_formation_energy_meV": [-30, 0, 22], "mean_distance_from_C_to_its_4_nearest_Hf_Å": [2.112, 2.116, 2.12], "mean_distance_from_F_to_its_1_nearest_Hf_Å": [2.104, 2.102, 2.099]}, "(+1/-1)_between_different_centres_above_the_valence_band_eV": [2.936, 2.922, 2.915], "(-1/-3)_above_the_valence_band_eV": [5.716, 5.732, 5.743]}}, "run_times": ["HSE06 relaxation and search for lower states of the perfect supercell, in the DFT code (144 atoms): 43 s on one H200.", "HSE06 relaxation and search for lower states, in the DFT code, 3 runs (144 atoms): 43 to 59 s each on one H200.", "HSE06 relaxations and searches for lower states under strain of the perfect supercell, in the DFT code, 3 runs (144 atoms): 71 to 142 s each on one H200.", "HSE06 relaxations and searches for lower states under strain, in the DFT code, 3 runs (144 atoms): 271 to 316 s each on one H200.", "DD-r²SCAN relaxation and search for lower states of the perfect supercell, in the DFT code (144 atoms): 57 s on one H100.", "DD-r²SCAN relaxation and search for lower states, in the DFT code, 3 runs (144 atoms): 57 to 73 s each on one H200.", "r²SCAN relaxation and search for lower states of the perfect supercell, in the DFT code (144 atoms): 171 s on 16 vCPUs (AMD EPYC).", "r²SCAN relaxation and search for lower states, in the DFT code, 3 runs (144 atoms): 176 to 563 s each on 16 vCPUs (AMD EPYC, Intel Xeon)."]}